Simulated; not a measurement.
{"formula": "Ac4N2S3", "space_group": "Pnnm", "property": "orbital make-up of the electronic states", "method": {"name": "r²SCAN+rVV10, with Löwdin's projections of the states", "program": "our DFT code", "known_error": "In our tests on 61 crystals, our DFT code and VASP agreed within 0.05 eV on a centre and 1 point on a share nine times in ten, but another choice of orbitals often changes a share by 10 to 60% of itself, and typically moves a centre by 0.1 eV, or by 0.3 for an early metal's d and 0.7 for a metal's p."}, "notes": ["Our DFT code projects the states on free atoms' orbitals, made orthogonal by Löwdin's method, and our own script averages over energy, so counts and shares are approximate.", "A shell's centre is the mean energy of the middle 80% of its filled states, over all its element's atoms, and its marks are the means around their 10% and 90% points. Its count includes its share of the bonds, so a formally empty shell has one too.", "What a shell has below the lowest energy that is counted, as in the 2s bands of N, O and F, is left out, so its count can be short.", "Energies are from the valence-band top, and states are counted down to −12 eV. A shell may have gaps between its marks, so its centre is a mean and needn't be a level. Weight in a distant band can pull a mark far out, and the centre too.", "The shares of the highest filled and the lowest empty state are means over any states that are degenerate with them. Those within 0.3 eV can differ, since a flatter band nearby can outweigh that state.", "The rest of the states lies in shells that aren't named, such as most elements' outer s, or in no orbital, as between the atoms. Most metals' empty p shells aren't projected on, so their neighbours' counts and shares take in part of that weight.", "The d shell of Ac is wide enough to take in part of the neighbours' states, so its weight in the filled states can be too high.", "The f shell of Ac is empty in the free atom, so its count is mixed in from other states, and its weight in the filled states depends much on the projection.", "r²SCAN puts the empty f levels of Ac too low, so their share of the lowest empty states can be too high.", "The values leave out spin–orbit coupling.", "The remaining notes are on the crystal's structure and ground state.", "The gap in r²SCAN+rVV10 is typically 20 to 30% too narrow, by our tests."], "structure": {"cell": {"a": 6.64, "b": 16.343, "c": 4.274}, "sites": [["Ac", "4g", 0.2277, 0.4347, 0], ["Ac", "4g", 0.2607, 0.1573, 0], ["N", "4g", 0.1351, 0.5843, 0], ["S", "2a", 0, 0, 0], ["S", "4g", 0.2653, 0.8006, 0]], "relaxed_in": "r²SCAN+rVV10", "starting_structure": "a guess, made by putting other elements into another crystal's structure, and relaxing or resizing it with learned potentials"}, "values": {"filled_shells": {"Ac 6d": {"electrons_per_atom": 1.6, "centre_eV": -2.41, "lower_mark_eV": -8.6, "upper_mark_eV": -0.7}, "Ac 5f": {"electrons_per_atom": 0.4, "centre_eV": -2.18, "lower_mark_eV": -9.3, "upper_mark_eV": -0.5}, "N 2p": {"electrons_per_atom": 3.8, "centre_eV": -0.92, "lower_mark_eV": -2.0, "upper_mark_eV": -0.4}, "S 3p": {"electrons_per_atom": 4.5, "centre_eV": -2.42, "lower_mark_eV": -3.3, "upper_mark_eV": -1.3}}, "shares_within_0.3_eV_of_the_valence_band_top_percent": {"N 2p": 64, "S 3p": 13, "Ac 5f": 10, "Ac 6d": 8, "the rest": 6}, "shares_within_0.3_eV_of_the_conduction_band_bottom_percent": {"Ac 6d": 71, "Ac 5f": 10, "S 3p": 5, "N 2p": 4, "the rest": 10}, "shares_of_the_highest_filled_state_percent": {"N 2p": 61, "S 3p": 18, "Ac 5f": 9, "Ac 6d": 6, "the rest": 6}, "shares_of_the_lowest_empty_state_percent": {"Ac 6d": 77, "Ac 5f": 7, "S 3p": 5, "N 2p": 3, "the rest": 7}}, "ground_state": {"method": "r²SCAN+rVV10", "program": "our DFT code", "energy_above_hull_meV_per_atom": 0, "magnetic_order": "none"}, "run_times": {"this_property": ["Our DFT code, r²SCAN+rVV10 single point with density of states (18 atoms, 72 k-points, 468-point k-mesh for the density of states): 2.4 min on 16 vCPUs (Intel Xeon)."]}}